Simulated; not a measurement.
{"series": "Defects on a site of N in wurtzite GaN, at the charge -1", "what_changes": "the guest", "about": "These values are gathered from the members' own records, and the series may have further members that aren't given here. A pair of members is compared in the methods that have both. The methods disagree on it if two put it in opposite orders, each by more than any stated margin, and it's otherwise too close to tell if one is within that margin. Signs are counted likewise. A percentage is null where the mean size is within the margin. Agreement between methods doesn't show that they're right.", "quantities": [{"quantity": "the relaxation volume with the Fermi level tied to the valence band's edge, in Å³", "methods_and_checks": ["Plane-wave PAW DFT, from supercells' stresses, with each method on its own lattice. Against measurements, and as a share of their mean size, HSE06 missed the volumes of 12 dopants in Si, Ge, GaAs and diamond by 20% on average, the pressure shifts of 16 levels in Si, Ge, GaAs and InP by 19%, and the traceless dipoles of 6 defects in Si and diamond by 26%, with every clear sign right. Most of those levels' shifts are largely the band's own. No other host was checked, and so no oxide or nitride."], "members": [{"member": "Ga on a site of N", "HSE06": 20.0, "DD-r²SCAN": 19.5, "r²SCAN": 19.6}, {"member": "Ge on a site of N", "HSE06": 19.6, "DD-r²SCAN": 19.2, "r²SCAN": 19.3}, {"member": "Si on a site of N", "HSE06": 18.7, "DD-r²SCAN": 18.4, "r²SCAN": 18.5}], "agreement": {"margin": 0.7, "all methods": {"on_each_member's_sign": {"agree": 3, "disagree": 0}, "on_each_pair's_order": {"agree": 2, "disagree": 0, "too_close_to_tell": 1}}, "DD-r²SCAN against HSE06": {"on_each_member's_sign": {"agree": 3, "disagree": 0}, "on_each_pair's_order": {"agree": 2, "disagree": 0, "too_close_to_tell": 1}, "mean_difference": -0.4, "mean_absolute_difference_as_percent_of_the_mean_size": 2.1, "mean_absolute_difference_in_changes_between_members_as_percent_of_their_mean_size": 15.4}, "r²SCAN against HSE06": {"on_each_member's_sign": {"agree": 3, "disagree": 0}, "on_each_pair's_order": {"agree": 2, "disagree": 0, "too_close_to_tell": 1}, "mean_difference": -0.3, "mean_absolute_difference_as_percent_of_the_mean_size": 1.5, "mean_absolute_difference_in_changes_between_members_as_percent_of_their_mean_size": 15.4}}}]}